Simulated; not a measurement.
{"material": "Fd-3m HfMo₂(100) on Pmc2₁ AlInN₂(010) [wurtzite (10-10)]", "family": "metals on semiconductors and insulators", "design": {"substrate": "AlInN2", "film": "HfMo2", "fit": 1}, "method": "One abrupt interface between two stoichiometric slabs in vacuum, at 0 K, with the film strained to the substrate. Indices are on the axes of each space group's standard setting. Each crystal was relaxed beforehand in r²SCAN+rVV10 in VASP. The learned potential PET-MAD ranked its faces and endings, and with D3 chose the arrangement, and but for magnetic metals and some other magnets set the film's thinning and inner displacements and each slab's far face, which DFT holds as they are. r²SCAN+rVV10 in our DFT code (PAW, 480 eV, dipole correction) relaxed up to 6 Å on each side of the interface, and the same atoms of each slab alone, for up to three pairs of endings. The values are those of the pair with the highest work of separation less the cost of its two cuts, which is the potential's less what the bare slabs gain in DFT. Band edges are those of the unstrained bulk crystals in HSE06, plus any spin–orbit shift from r²SCAN in VASP, lined up by the atoms' potentials in each slab's middle, and followed to the interface along any field there.", "check_against_measurements": {"summary": "The barriers were compared with published measurements on 249 pairs, whatever face was measured and with a pair's two barriers related by its measured gap, and were 0.45 eV off for electrons and 0.53 for holes (root mean square), with the largest misses on wide gaps. Their differences between two substrates under one metal beat predicting none, though for electrons only narrowly without the gaps of over 5 eV, but those between two metals on one substrate didn't: they were 0.44 eV off against 0.38, though 70% of those measured at 0.2 eV or more had the right sign. The works were compared with those of 62 pairs, mostly from liquid drops on ceramics or glass and then raised by 28% (the median by which the solid metals' calculated surface energies exceed their liquids' measured surface tensions), and were 0.76 J/m² too high on average, most of all on nitrides, SiC and diamond, and their differences were worse than predicting none (1.04 against 0.54 J/m²). The dipole is unchecked. Where two metals' barriers were calculated to differ by 0.65 eV or more, the measured difference was typically a third of that, so a ranking of metals is the calculation's, and may not hold in real contacts. The 25 electron barriers that were calculated at 0.6 eV or less, with 1.5 eV or more for holes, were 0.5 eV too low on average. About a fifth of the library was added after this comparison: most of its magnets, ordered alloys and semimetals, every crystal of over 24 atoms, and those with Pr, Nd or a noble gas. Eleven electron barriers with those metals, seven of them Cr's, were then 0.77 eV off, or 0.43 without Cr on BN, which was 2.2 eV too low. Three more were stopped unfinished.", "properties": {"electron barrier": {"bar": "missed, with an error in a change of substrate of 0.63 eV, against a bar of 0.40 and 1.31 for predicting no change", "least_change_taken_as_resolved": "0.65 eV"}, "hole barrier": {"bar": "missed, with an error in a change of substrate of 0.80 eV, against a bar of 0.40 and 1.71 for predicting no change", "least_change_taken_as_resolved": "0.8 eV"}}, "failed": {"a barrier's change between two metals on one substrate": "an error of 0.44 eV, against a bar of 0.40 and 0.38 for predicting no change", "work of separation": "an error in a change of 1.04 J/m², against a bar of 0.45 and 0.54 for predicting no change"}}, "known_limit": "Against measurements of liquid metals on crystals with a gap, this method's works of separation did worse than predicting no change. They are those of ideal, clean faces, and can be many times the measured ones, above all on diamond, SiC and nitrides.", "warnings": ["Under this face, AlInN₂'s ordered cell has planes with unlike shares of In and Al, where a random alloy's are alike. So its bare levels and the values belong to this ordering and ending, and needn't be the alloy's.", "AlInN₂ is a small ordered cell, which stands for a crystal whose mixed atoms are usually disordered. Its gap and band edges may differ from a random one's by a few tenths of an eV.", "Nothing tests how far the two crystals would react in time, or whether this interface could be grown. Other faces, endings or oxygen contents can give very different values."], "substrate": {"formula": "AlInN2", "space_group": "Pmc2_1", "lattice_lengths_A": [3.288, 5.762, 5.368], "face": "(010)", "cells_in_the_ending": 1, "outer_planes_before_relaxing": "InN, AlN at 1.0 Å, AlN at 2.7 Å", "on_the_relaxed_bare_face": "each element's outermost atom lies at a depth of 0.0 Å for N, 0.1 Å for In and 0.8 Å for Al", "hse06_gap_eV": 2.51, "r2scan_rvv10_gap_without_spin_orbit_coupling_eV": 1.75, "spin_orbit_coupling_included": true, "bare_ionisation_energy_eV": 6.04, "bare_electron_affinity_eV": 3.53}, "film": {"formula": "HfMo2", "space_group": "Fd-3m", "lattice_lengths_A": [7.535, 7.535, 7.535], "face": "(100)", "cells_in_the_ending": 1, "outer_planes_before_relaxing": "Mo₂, Hf at 0.9 Å, Mo₂ at 1.9 Å, Hf at 2.8 Å", "on_the_relaxed_bare_face": "each element's outermost atom lies at a depth of 0.0 Å for Mo and 0.8 Å for Hf", "note": "The lattice lengths are the unstrained crystal's, and the bare levels the strained film's.", "bare_work_function_eV": 3.76}, "fit": "3 cells of HfMo₂(100) on 5 of AlInN₂(010), with [011] along [001], in 88.3 Å² and 223 atoms; the film is strained by +2.9% and +0.8% in the plane and −1.9% along its normal", "values": {"electron_barrier_eV": 0.55, "hole_barrier_eV": 1.96, "work_of_separation_J_per_m2": 3.78, "shortest_distance_across_A": 1.94, "interface_dipole_eV": -0.32}, "standard_errors": {"work_of_separation_J_per_m2": 0.13, "electron_barrier_eV": 0.03, "hole_barrier_eV": 0.03, "interface_dipole_eV": 0.07, "shortest_distance_across_A": 0.04}, "definitions": {"electron_barrier_eV": "The substrate's conduction edge less the Fermi level.", "hole_barrier_eV": "The Fermi level less the substrate's valence edge.", "work_of_separation_J_per_m2": "The energy to part the interface into two relaxed slabs, with the film still strained.", "shortest_distance_across_A": "The shortest distance between an atom of the substrate and one of the film.", "interface_dipole_eV": "How far joining raises the film's levels against the substrate's, from where a common vacuum level puts them.", "standard_errors": "Rough allowances for tied endings, a field in a slab, charge in r²SCAN's bands or a semimetal's gap on the k-mesh. They aren't statistical, and leave out the method's own error."}, "search": ["the learned potential PET-MAD, with D3's dispersion, relaxed 32 placings of 3 pairs of endings, and has a work of separation of 3.56 J/m² for this one", "AlInN₂ ends, before relaxing and in one cell of its face, in InN, AlN at 1.0 Å, AlN at 2.7 Å", "HfMo₂ ends, before relaxing and in one cell of its face, in Mo₂, Hf at 0.9 Å, Mo₂ at 1.9 Å, Hf at 2.8 Å", "AlInN₂'s indices are on its ordered cell's axes, and its (010) is the (10-10) face of its parent wurtzite"], "other_endings": ["in the same DFT with HfMo₂ ending in Mo, Hf at 0.9 Å, Mo₂ at 1.9 Å, Hf at 2.8 Å (the cut goes through a plane of Mo₂, and leaves it partly filled, with Mo), which ranks 0.03 J/m² behind: electron barrier 0.50 eV, hole barrier 2.01 eV, dipole −0.47 eV and work of separation 4.03 J/m², with a bare work function of 3.56 eV for HfMo₂ and Mo–N nearest across (its joined cell's furthest atom, of Mo, moved 1.27 Å; less sure, for a rearranged joined cell)", "in the same DFT with HfMo₂ ending in Hf, Mo₂ at 0.9 Å, Hf at 1.9 Å, Mo₂ at 2.8 Å, which ranks 0.20 J/m² behind: electron barrier 0.74 eV, hole barrier 1.77 eV, dipole −0.60 eV and work of separation 3.59 J/m², with a bare work function of 3.67 eV for HfMo₂ and Hf–N nearest across (its joined cell's furthest atom, of Hf, moved 0.60 Å)", "another pair of endings ties with the first, in this ranking or in the potential's alone, so its values could have come first"], "bonding": "shortest distance across 1.94 Å (Mo–N, the film's atom first); contacts within 1.17 times their covalent radii and 0.7 Å of both atoms' shortest: Mo–N 6.8 per nm² at 1.94–2.24 Å, Mo–Al 2.3 per nm² at 2.88 Å, Hf–In 5.7 per nm² at 2.88–3.27 Å, Mo–In 2.3 per nm² at 3.42 Å", "structure": {"cell_A": [[0.0, 5.368, 0.0], [-16.44, 0.0, 0.0], [0.0, 0.0, 48.0]], "symbols": "In N Al N N Al N In In N Al N N Al N In In N Al N N Al N In In N Al N N Al N In In N Al N N Al N In In N Al N N Al N In In N Al N N Al N In In N Al N N Al N In In N Al N N Al N In In N Al N N Al N In In N Al N N Al N In In N Al N N Al N In In N Al N N Al N In In N Al N N Al N In In N Al N N Al N In In N Al N N Al N In In N Al N N Al N In In N Al N N Al N In In N Al N N Al N In In N Al N N Al N In Hf Mo Mo Hf Mo Mo Hf Mo Mo Hf Mo Mo Hf Mo Mo Hf Mo Mo Hf Mo Mo Hf Mo Mo Hf Mo Mo Hf Mo Mo Hf Mo Mo Hf Mo Mo Hf Mo Mo Hf Mo Mo Hf Mo Mo Hf Mo Mo Hf Mo Mo Hf Mo Mo Hf Mo Mo Hf Mo Mo Hf Mo Mo", "substrate_atoms": 160, "positions_from_the_learned_potential_A": [[-13.15, 5.17, 6.96], [-13.15, 3.13, 6.8], [-11.51, 2.66, 7.58], [-11.51, 0.78, 7.82], [-11.51, 3.48, 9.35], [-11.51, 5.35, 9.56], [-13.15, 0.51, 10.38], [-13.15, 2.69, 10.44], [-13.15, 5.36, 12.47], [-13.15, 3.18, 12.55], [-11.51, 2.67, 13.42], [-11.51, 0.8, 13.57], [-11.51, 3.48, 15.11], [-11.51, 5.36, 15.26], [-13.15, 0.5, 16.13], [-13.15, 2.68, 16.21], [-13.15, 5.36, 18.23], [-13.15, 3.18, 18.31], [-11.51, 2.67, 19.18], [-11.51, 0.8, 19.33], [-11.51, 3.48, 20.87], [-11.51, 5.36, 21.03], [-13.15, 0.5, 21.89], [-13.15, 2.68, 21.97], [-13.12, 5.36, 23.97], [-13.12, 3.18, 24.09], [-11.47, 2.67, 24.97], [-11.47, 0.79, 25.11], [-11.43, 3.5, 26.66], [-11.46, 0.0, 26.78], [-13.19, 0.5, 27.55], [-13.14, 2.9, 27.83], [-9.87, 5.17, 6.96], [-9.86, 3.13, 6.8], [-8.22, 2.66, 7.58], [-8.22, 0.78, 7.82], [-8.22, 3.48, 9.35], [-8.22, 5.35, 9.56], [-9.86, 0.51, 10.38], [-9.87, 2.69, 10.44], [-9.86, 5.36, 12.47], [-9.86, 3.18, 12.55], [-8.22, 2.67, 13.42], [-8.22, 0.8, 13.57], [-8.22, 3.48, 15.11], [-8.22, 5.36, 15.26], [-9.86, 0.5, 16.13], [-9.86, 2.68, 16.21], [-9.86, 5.36, 18.23], [-9.86, 3.18, 18.31], [-8.22, 2.67, 19.18], [-8.22, 0.8, 19.33], [-8.22, 3.48, 20.87], [-8.22, 5.36, 21.03], [-9.86, 0.5, 21.89], [-9.86, 2.68, 21.97], [-9.86, 5.35, 23.96], [-9.86, 3.18, 24.07], [-8.24, 2.66, 24.93], [-8.22, 0.78, 25.05], [-8.27, 3.47, 26.62], [-8.19, 5.34, 26.69], [-9.71, 0.47, 27.79], [-9.79, 3.02, 28.13], [-6.58, 5.17, 6.96], [-6.58, 3.13, 6.8], [-4.93, 2.66, 7.58], [-4.93, 0.78, 7.82], [-4.93, 3.48, 9.35], [-4.93, 5.35, 9.56], [-6.58, 0.51, 10.38], [-6.58, 2.69, 10.44], [-6.58, 5.36, 12.47], [-6.58, 3.18, 12.55], [-4.93, 2.67, 13.42], [-4.93, 0.8, 13.57], [-4.93, 3.48, 15.11], [-4.93, 5.36, 15.26], [-6.58, 0.5, 16.13], [-6.58, 2.68, 16.21], [-6.58, 5.36, 18.23], [-6.58, 3.18, 18.31], [-4.93, 2.67, 19.18], [-4.93, 0.8, 19.33], [-4.93, 3.48, 20.87], [-4.93, 5.36, 21.03], [-6.58, 0.5, 21.89], [-6.58, 2.68, 21.97], [-6.58, 5.34, 23.95], [-6.57, 3.17, 24.09], [-4.91, 2.66, 24.93], [-4.93, 0.78, 25.05], [-4.88, 3.48, 26.62], [-4.95, 5.34, 26.69], [-6.57, 0.48, 27.64], [-6.57, 2.8, 27.73], [-3.29, 5.17, 6.96], [-3.29, 3.13, 6.8], [-1.64, 2.66, 7.58], [-1.65, 0.78, 7.82], [-1.65, 3.48, 9.35], [-1.64, 5.35, 9.56], [-3.29, 0.51, 10.38], [-3.29, 2.69, 10.44], [-3.29, 5.36, 12.47], [-3.29, 3.18, 12.55], [-1.64, 2.67, 13.42], [-1.64, 0.8, 13.57], [-1.64, 3.48, 15.11], [-1.64, 5.36, 15.26], [-3.29, 0.5, 16.13], [-3.29, 2.68, 16.21], [-3.29, 5.36, 18.23], [-3.29, 3.18, 18.31], [-1.64, 2.67, 19.18], [-1.64, 0.8, 19.33], [-1.64, 3.48, 20.87], [-1.64, 5.36, 21.03], [-3.29, 0.5, 21.89], [-3.29, 2.68, 21.97], [-3.29, 5.35, 23.96], [-3.29, 3.18, 24.07], [-1.67, 2.67, 24.97], [-1.68, 0.79, 25.11], [-1.72, 3.5, 26.66], [-1.68, 0.0, 26.78], [-3.43, 0.47, 27.79], [-3.35, 3.01, 28.13], [-0.0, 5.17, 6.96], [-0.0, 3.13, 6.8], [-14.8, 2.66, 7.58], [-14.8, 0.78, 7.82], [-14.8, 3.48, 9.35], [-14.8, 5.35, 9.56], [-0.0, 0.51, 10.38], [-0.0, 2.69, 10.44], [0.0, 5.36, 12.47], [0.0, 3.18, 12.55], [-14.8, 2.67, 13.42], [-14.8, 0.8, 13.57], [-14.8, 3.48, 15.11], [-14.8, 5.36, 15.26], [0.0, 0.5, 16.13], [0.0, 2.68, 16.21], [0.0, 5.36, 18.23], [0.0, 3.18, 18.31], [-14.8, 2.67, 19.18], [-14.8, 0.8, 19.33], [-14.8, 3.48, 20.87], [-14.8, 5.36, 21.03], [0.0, 0.5, 21.89], [0.0, 2.68, 21.97], [-0.03, 5.36, 23.97], [-0.02, 3.18, 24.09], [-14.79, 2.67, 24.91], [-14.79, 0.79, 25.0], [-14.79, 3.48, 26.59], [-14.79, 5.36, 26.66], [-16.39, 0.49, 27.55], [-16.44, 2.91, 27.84], [-14.79, 0.64, 41.2], [-16.27, 3.31, 40.45], [-13.3, 3.31, 40.46], [-1.09, 0.63, 39.59], [-14.79, 1.97, 38.7], [-14.79, 4.65, 38.7], [-1.09, 3.31, 37.76], [-13.42, 0.62, 36.87], [-16.16, 0.62, 36.87], [-14.79, 3.31, 35.95], [-1.09, 4.65, 35.02], [-1.09, 1.97, 35.02], [-14.79, 0.63, 34.09], [-16.14, 3.3, 33.16], [-13.44, 3.3, 33.16], [-1.09, 0.61, 32.31], [-14.79, 1.91, 31.27], [-14.79, 4.66, 31.26], [-1.16, 3.27, 30.56], [-13.12, 0.51, 29.47], [-0.03, 0.52, 29.47], [-9.31, 0.64, 41.2], [-10.79, 3.31, 40.45], [-7.82, 3.31, 40.46], [-12.05, 0.63, 39.59], [-9.31, 1.97, 38.7], [-9.31, 4.65, 38.7], [-12.05, 3.31, 37.76], [-7.94, 0.62, 36.87], [-10.68, 0.62, 36.87], [-9.31, 3.31, 35.95], [-12.05, 4.65, 35.02], [-12.05, 1.97, 35.02], [-9.3, 0.63, 34.11], [-10.68, 3.31, 33.21], [-7.95, 3.32, 33.19], [-12.05, 0.61, 32.3], [-9.28, 1.99, 31.33], [-9.27, 4.65, 31.34], [-11.99, 3.27, 30.56], [-7.81, 0.59, 29.44], [-10.61, 0.54, 29.58], [-3.83, 0.64, 41.2], [-5.31, 3.31, 40.45], [-2.34, 3.31, 40.46], [-6.57, 0.63, 39.59], [-3.83, 1.97, 38.7], [-3.83, 4.65, 38.7], [-6.57, 3.31, 37.76], [-2.46, 0.62, 36.87], [-5.2, 0.62, 36.87], [-3.83, 3.31, 35.95], [-6.57, 4.65, 35.02], [-6.57, 1.97, 35.02], [-3.84, 0.63, 34.11], [-5.19, 3.32, 33.19], [-2.46, 3.31, 33.21], [-6.57, 0.64, 32.25], [-3.86, 1.99, 31.33], [-3.86, 4.65, 31.34], [-6.57, 3.33, 30.58], [-2.54, 0.55, 29.58], [-5.33, 0.59, 29.44]], "relaxed_positions_A": [[-13.15, 5.17, 6.96], [-13.15, 3.13, 6.8], [-11.51, 2.66, 7.58], [-11.51, 0.78, 7.82], [-11.51, 3.48, 9.35], [-11.51, 5.35, 9.56], [-13.15, 0.51, 10.38], [-13.15, 2.69, 10.44], [-13.15, 5.36, 12.47], [-13.15, 3.18, 12.55], [-11.51, 2.67, 13.42], [-11.51, 0.8, 13.57], [-11.51, 3.48, 15.11], [-11.51, 5.36, 15.26], [-13.15, 0.5, 16.13], [-13.15, 2.68, 16.21], [-13.15, 5.36, 18.23], [-13.15, 3.18, 18.31], [-11.51, 2.67, 19.18], [-11.51, 0.8, 19.33], [-11.51, 3.48, 20.87], [-11.51, 5.36, 21.03], [-13.15, 0.5, 21.89], [-13.15, 2.68, 21.97], [-13.13, 5.36, 23.98], [-13.13, 3.18, 24.08], [-11.48, 2.68, 24.98], [-11.48, 0.8, 25.07], [-11.44, 3.5, 26.66], [-11.49, 0.0, 26.74], [-13.19, 0.51, 27.51], [-13.15, 2.93, 27.87], [-9.87, 5.17, 6.96], [-9.86, 3.13, 6.8], [-8.22, 2.66, 7.58], [-8.22, 0.78, 7.82], [-8.22, 3.48, 9.35], [-8.22, 5.35, 9.56], [-9.86, 0.51, 10.38], [-9.87, 2.69, 10.44], [-9.86, 5.36, 12.47], [-9.86, 3.18, 12.55], [-8.22, 2.67, 13.42], [-8.22, 0.8, 13.57], [-8.22, 3.48, 15.11], [-8.22, 5.36, 15.26], [-9.86, 0.5, 16.13], [-9.86, 2.68, 16.21], [-9.86, 5.36, 18.23], [-9.86, 3.18, 18.31], [-8.22, 2.67, 19.18], [-8.22, 0.8, 19.33], [-8.22, 3.48, 20.87], [-8.22, 5.36, 21.03], [-9.86, 0.5, 21.89], [-9.86, 2.68, 21.97], [-9.86, 5.35, 23.98], [-9.85, 3.18, 24.07], [-8.24, 2.68, 24.97], [-8.22, 0.8, 25.07], [-8.28, 3.49, 26.67], [-8.21, 5.36, 26.73], [-9.82, 0.48, 27.75], [-9.85, 3.04, 28.15], [-6.58, 5.17, 6.96], [-6.58, 3.13, 6.8], [-4.93, 2.66, 7.58], [-4.93, 0.78, 7.82], [-4.93, 3.48, 9.35], [-4.93, 5.35, 9.56], [-6.58, 0.51, 10.38], [-6.58, 2.69, 10.44], [-6.58, 5.36, 12.47], [-6.58, 3.18, 12.55], [-4.93, 2.67, 13.42], [-4.93, 0.8, 13.57], [-4.93, 3.48, 15.11], [-4.93, 5.36, 15.26], [-6.58, 0.5, 16.13], [-6.58, 2.68, 16.21], [-6.58, 5.36, 18.23], [-6.58, 3.18, 18.31], [-4.93, 2.67, 19.18], [-4.93, 0.8, 19.33], [-4.93, 3.48, 20.87], [-4.93, 5.36, 21.03], [-6.58, 0.5, 21.89], [-6.58, 2.68, 21.97], [-6.58, 5.36, 23.98], [-6.58, 3.18, 24.11], [-4.91, 2.68, 24.97], [-4.93, 0.8, 25.07], [-4.87, 3.49, 26.67], [-4.94, 5.36, 26.73], [-6.57, 0.51, 27.63], [-6.57, 2.82, 27.79], [-3.29, 5.17, 6.96], [-3.29, 3.13, 6.8], [-1.64, 2.66, 7.58], [-1.65, 0.78, 7.82], [-1.65, 3.48, 9.35], [-1.64, 5.35, 9.56], [-3.29, 0.51, 10.38], [-3.29, 2.69, 10.44], [-3.29, 5.36, 12.47], [-3.29, 3.18, 12.55], [-1.64, 2.67, 13.42], [-1.64, 0.8, 13.57], [-1.64, 3.48, 15.11], [-1.64, 5.36, 15.26], [-3.29, 0.5, 16.13], [-3.29, 2.68, 16.21], [-3.29, 5.36, 18.23], [-3.29, 3.18, 18.31], [-1.64, 2.67, 19.18], [-1.64, 0.8, 19.33], [-1.64, 3.48, 20.87], [-1.64, 5.36, 21.03], [-3.29, 0.5, 21.89], [-3.29, 2.68, 21.97], [-3.29, 5.35, 23.98], [-3.3, 3.18, 24.07], [-1.67, 2.68, 24.98], [-1.67, 0.8, 25.07], [-1.71, 3.5, 26.66], [-1.66, 0.0, 26.74], [-3.33, 0.48, 27.75], [-3.3, 3.04, 28.15], [-0.0, 5.17, 6.96], [-0.0, 3.13, 6.8], [-14.8, 2.66, 7.58], [-14.8, 0.78, 7.82], [-14.8, 3.48, 9.35], [-14.8, 5.35, 9.56], [-0.0, 0.51, 10.38], [-0.0, 2.69, 10.44], [0.0, 5.36, 12.47], [0.0, 3.18, 12.55], [-14.8, 2.67, 13.42], [-14.8, 0.8, 13.57], [-14.8, 3.48, 15.11], [-14.8, 5.36, 15.26], [0.0, 0.5, 16.13], [0.0, 2.68, 16.21], [0.0, 5.36, 18.23], [0.0, 3.18, 18.31], [-14.8, 2.67, 19.18], [-14.8, 0.8, 19.33], [-14.8, 3.48, 20.87], [-14.8, 5.36, 21.03], [0.0, 0.5, 21.89], [0.0, 2.68, 21.97], [-0.02, 5.36, 23.98], [-0.02, 3.18, 24.08], [-14.8, 2.67, 24.93], [-14.8, 0.79, 25.0], [-14.79, 3.48, 26.61], [-14.79, 5.36, 26.68], [-16.4, 0.51, 27.51], [-16.44, 2.93, 27.87], [-14.79, 0.59, 41.22], [-16.27, 3.26, 40.47], [-13.3, 3.26, 40.48], [-1.09, 0.57, 39.61], [-14.79, 1.92, 38.72], [-14.79, 4.6, 38.72], [-1.09, 3.26, 37.78], [-13.42, 0.57, 36.89], [-16.16, 0.57, 36.89], [-14.79, 3.25, 35.97], [-1.09, 4.6, 35.04], [-1.09, 1.91, 35.04], [-14.79, 0.58, 34.09], [-16.14, 3.26, 33.18], [-13.44, 3.26, 33.18], [-1.1, 0.57, 32.32], [-14.79, 1.88, 31.28], [-14.79, 4.65, 31.24], [-1.14, 3.23, 30.6], [-13.05, 0.46, 29.45], [-0.09, 0.46, 29.45], [-9.31, 0.59, 41.22], [-10.79, 3.26, 40.47], [-7.82, 3.26, 40.48], [-12.05, 0.57, 39.61], [-9.31, 1.92, 38.72], [-9.31, 4.6, 38.72], [-12.05, 3.26, 37.78], [-7.94, 0.57, 36.89], [-10.68, 0.57, 36.89], [-9.31, 3.25, 35.97], [-12.05, 4.6, 35.04], [-12.05, 1.91, 35.04], [-9.3, 0.57, 34.12], [-10.68, 3.25, 33.22], [-7.95, 3.25, 33.23], [-12.05, 0.57, 32.32], [-9.28, 1.92, 31.33], [-9.28, 4.6, 31.34], [-12.01, 3.23, 30.59], [-7.77, 0.55, 29.52], [-10.63, 0.53, 29.55], [-3.83, 0.59, 41.22], [-5.31, 3.26, 40.47], [-2.34, 3.26, 40.48], [-6.57, 0.57, 39.61], [-3.83, 1.92, 38.72], [-3.83, 4.6, 38.72], [-6.57, 3.26, 37.78], [-2.46, 0.57, 36.89], [-5.2, 0.57, 36.89], [-3.83, 3.25, 35.97], [-6.57, 4.6, 35.04], [-6.57, 1.91, 35.04], [-3.84, 0.57, 34.12], [-5.2, 3.25, 33.23], [-2.46, 3.25, 33.22], [-6.57, 0.59, 32.29], [-3.87, 1.92, 31.33], [-3.87, 4.6, 31.35], [-6.57, 3.28, 30.63], [-2.51, 0.53, 29.55], [-5.37, 0.55, 29.52]], "largest_force_eV_per_A": 0.045}, "run_times": ["structure search with the learned potential PET-MAD and D3 (223 atoms): 451 s on 16 vCPUs (Intel Xeon).", "r²SCAN+rVV10 potentials and edges of a bulk crystal in our DFT code (8 atoms): 5 s on 16 vCPUs (AMD EPYC).", "HSE06 band edges of a bulk crystal in our DFT code (8 atoms): 9 s on 16 vCPUs (AMD EPYC).", "r²SCAN+rVV10 relaxation of a slab in our DFT code, 7 runs (63 to 223 atoms): 229 to 2,577 s each on 16 vCPUs (AMD EPYC, Intel Xeon).", "r²SCAN+rVV10 single point of a slab in our DFT code, 3 runs (223 atoms): 234 to 288 s each on 60 vCPUs (AMD EPYC).", "r²SCAN+rVV10 single point of a slab in our DFT code, 4 runs (63 to 160 atoms): 85 to 204 s each on 16 vCPUs (Intel Xeon)."]}